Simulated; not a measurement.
{"series": "The wires of Ni2Al3 (D513) along [0001]", "what_changes": "the diameter, and with it the cross-section's shape and any surplus element", "about": "These values are gathered from the members' own records, and the series may have further members that aren't given here. A pair of members is compared in the methods that have both. The methods disagree on it if two put it in opposite orders, each by more than any stated margin, and it's otherwise too close to tell if one is within that margin. Signs are counted likewise. A percentage is null where the mean size is within the margin. Agreement between methods doesn't show that they're right.", "quantities": [{"quantity": "the ballistic conductance per area along [0001], in 1/(fΩ m²)", "methods_and_checks": ["Plane-wave DFT in VASP, for perfect, free-standing cuts through the crystal, relaxed in r²SCAN in their shortest repeat, and scaled to each other method's lattice. Sizes are nominal. The ballistic conductance counts the open channels at 300 K, and isn't a resistivity. It hasn't been checked against measurements."], "members": [{"member": "0.42 nm, of Al3Ni2", "note": "It has moments in r²SCAN, unlike the bulk in these runs. r²SCAN tends to overestimate a metal's moments, so they may be too large or spurious. Only r²SCAN's values are of a state with spin, as the other methods' final runs have none, which is part of their spread. In r²SCAN two starts ended in different states of the spins, and this is the lowest that we found.", "r²SCAN": 1.38, "PBEsol": 1.39, "RPBE": 1.32}, {"member": "0.59 nm, of Al6Ni4", "note": "In r²SCAN, PBEsol and RPBE it has a gap, so only thermal carriers conduct, and their number is very unsure, as these functionals usually underestimate gaps. The work function is then counted from within that gap.", "r²SCAN": 0.149, "PBEsol": 0.144, "RPBE": 0.0863}, {"member": "0.84 nm, of Al12Ni8", "r²SCAN": 1.07, "PBEsol": 1.03, "RPBE": 0.991}, {"member": "1.06 nm, of Al19Ni13", "r²SCAN": 0.751, "PBEsol": 0.784, "RPBE": 0.73}, {"member": "1.19 nm, of Al24Ni16", "r²SCAN": 0.631, "PBEsol": 0.644, "RPBE": 0.608}], "agreement": {"margin": 0.01, "all methods": {"on_each_member's_sign": {"agree": 5, "disagree": 0}, "on_each_pair's_order": {"agree": 10, "disagree": 0}}, "PBEsol against r²SCAN": {"on_each_member's_sign": {"agree": 5, "disagree": 0}, "on_each_pair's_order": {"agree": 10, "disagree": 0}, "mean_difference": 0.0022, "mean_absolute_difference_as_percent_of_the_mean_size": 2.5, "mean_absolute_difference_in_changes_between_members_as_percent_of_their_mean_size": 5.7}, "RPBE against r²SCAN": {"on_each_member's_sign": {"agree": 5, "disagree": 0}, "on_each_pair's_order": {"agree": 10, "disagree": 0}, "mean_difference": -0.0491, "mean_absolute_difference_as_percent_of_the_mean_size": 6.2, "mean_absolute_difference_in_changes_between_members_as_percent_of_their_mean_size": 5.4}}}, {"quantity": "the excess energy over the bulk and any surplus element, for the nominal surface, in J/m²", "methods_and_checks": ["Plane-wave DFT in VASP, for perfect, free-standing cuts through the crystal, relaxed in r²SCAN in their shortest repeat, and scaled to each other method's lattice. Sizes are nominal. The ballistic conductance counts the open channels at 300 K, and isn't a resistivity. It hasn't been checked against measurements."], "members": [{"member": "0.42 nm, of Al3Ni2", "note": "It has moments in r²SCAN, unlike the bulk in these runs. r²SCAN tends to overestimate a metal's moments, so they may be too large or spurious. Only r²SCAN's values are of a state with spin, as the other methods' final runs have none, which is part of their spread. In r²SCAN two starts ended in different states of the spins, and this is the lowest that we found.", "r²SCAN": 2.1, "PBEsol": 2.11, "RPBE": 1.67}, {"member": "0.59 nm, of Al6Ni4", "note": "In r²SCAN, PBEsol and RPBE it has a gap, so only thermal carriers conduct, and their number is very unsure, as these functionals usually underestimate gaps. The work function is then counted from within that gap.", "r²SCAN": 2.17, "PBEsol": 2.18, "RPBE": 1.73}, {"member": "0.84 nm, of Al12Ni8", "r²SCAN": 2.12, "PBEsol": 2.12, "RPBE": 1.72}, {"member": "1.06 nm, of Al19Ni13", "r²SCAN": 2.01, "PBEsol": 2.01, "RPBE": 1.61}, {"member": "1.19 nm, of Al24Ni16", "r²SCAN": 2.03, "PBEsol": 2.02, "RPBE": 1.64}], "agreement": {"margin": 0.03, "all methods": {"on_each_member's_sign": {"agree": 5, "disagree": 0}, "on_each_pair's_order": {"agree": 6, "disagree": 0, "too_close_to_tell": 4}}, "PBEsol against r²SCAN": {"on_each_member's_sign": {"agree": 5, "disagree": 0}, "on_each_pair's_order": {"agree": 8, "disagree": 0, "too_close_to_tell": 2}, "mean_difference": 0.002, "mean_absolute_difference_as_percent_of_the_mean_size": 0.3, "mean_absolute_difference_in_changes_between_members_as_percent_of_their_mean_size": 12.2}, "RPBE against r²SCAN": {"on_each_member's_sign": {"agree": 5, "disagree": 0}, "on_each_pair's_order": {"agree": 6, "disagree": 0, "too_close_to_tell": 4}, "mean_difference": -0.412, "mean_absolute_difference_as_percent_of_the_mean_size": 19.8, "mean_absolute_difference_in_changes_between_members_as_percent_of_their_mean_size": 31.7}}}]}